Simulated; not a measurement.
{"material": "P-43m Cu₃NbSe₄(100) on Fd-3m Ge(100)", "family": "junctions of semiconductors and insulators", "design": {"substrate": "Ge", "film": "Cu3NbSe4", "fit": 1}, "method": "One abrupt interface between two stoichiometric slabs in vacuum, at 0 K, with the film strained to the substrate. Indices are on the axes of each space group's standard setting. Each crystal was relaxed beforehand in r²SCAN+rVV10 in VASP. The learned potential PET-MAD ranked its faces and endings, and with D3 chose the arrangement, and but for magnetic metals and some other magnets set the film's thinning and inner displacements and each slab's far face, which DFT holds as they are. r²SCAN+rVV10 in our DFT code (PAW, 480 eV, dipole correction) relaxed up to 6 Å on each side of the interface, and the same atoms of each slab alone, for up to three pairs of endings. The values are those of the pair with the highest work of separation less the cost of its two cuts, which is the potential's less what the bare slabs gain in DFT. That pair's bare film is then compared, by its shape, with a table, made once beforehand, of the substrates that this library's calculations relaxed for the same cut of its face. Here the most like of them lies clearly above the lowest in a cell that tiles this one, of those with no more paired anions. So the film is also started from that lowest slab, strained to fit, and relaxed and run in the same way as the search's. It ends 0.21 J/m² lower, so the work of separation, the film's bare levels and the dipole are that film's. The field that carries the film's band edges to the interface in the joined cell is still fitted with the search's own film. Band edges are those of the unstrained bulk crystals in HSE06, plus any spin–orbit shift, lined up by the atoms' potentials in each slab's middle, and followed to the interface along any field there. The spin–orbit shifts of Ge and Cu₃NbSe₄ are from r²SCAN in VASP.", "check_against_measurements": {"summary": "The valence offsets were compared with published measurements on 103 pairs, whatever face was measured, and the conduction offsets on 40, many of them derived from measured gaps. They were 0.91 and 0.93 eV off (root mean square). Half of the valence offsets were within 0.38 eV, but 19 missed by over 1 eV, and the worst by 3.9 eV. Sorted afterwards, those with a face that is said to be made neutral by a partly filled plane, or with a warning of a field, did no better than predicting no change, and those with a gap of over 6 eV were about 1.2 eV off. The work and the dipole are unchecked. About a fifth of the library was added after this comparison: most of its magnets, ordered alloys and semimetals, every crystal of over 24 atoms, and those with Pr, Nd or a noble gas.", "properties": {"valence offset": {"bar": "missed, with a mean error in a change of 0.92 eV, against a bar of 0.35 and 1.76 for predicting no change", "least_change_taken_as_resolved": "0.95 eV"}, "conduction offset": {"bar": "missed, with a mean error in a change of 0.70 eV, against a bar of 0.35 and 1.42 for predicting no change", "least_change_taken_as_resolved": "0.95 eV"}}}, "known_limit": "Our DFT code often warns that a k-mesh, which is shifted off Γ, lacks the crystal's symmetry. For 107 bulk crystals with that warning, the HSE06 gaps were within 0.1 eV of VASP's. Its effect on the slabs is untested.", "warnings": ["Nothing tests how far the two crystals would react in time, or whether this interface could be grown. Other faces, endings or oxygen contents can give very different values."], "caution": "Some of these results are doubtful; see the notes after them.", "substrate": {"formula": "Ge", "space_group": "Fd-3m", "lattice_lengths_A": [5.658, 5.658, 5.658], "face": "(100)", "cells_in_the_ending": 1, "outer_planes_before_relaxing": "Ge, Ge at 1.4 Å, Ge at 2.8 Å", "hse06_gap_eV": 0.67, "r2scan_rvv10_gap_without_spin_orbit_coupling_eV": 0.44, "spin_orbit_coupling_included": true, "bare_ionisation_energy_eV": 4.55, "bare_electron_affinity_eV": 3.88}, "film": {"formula": "Cu3NbSe4", "space_group": "P-43m", "lattice_lengths_A": [5.622, 5.622, 5.622], "face": "(100)", "cells_in_the_ending": 2, "outer_planes_before_relaxing": "Cu, Se₄ at 1.4 Å, Cu₄Nb₂ at 2.8 Å", "on_the_relaxed_bare_face": "each element's outermost atom lies at a depth of 0.0 Å for Se, 1.4 Å for Cu and 1.4 Å for Nb", "note": "The lattice lengths are the unstrained crystal's, and the bare levels the strained film's.", "hse06_gap_eV": 2.15, "r2scan_rvv10_gap_without_spin_orbit_coupling_eV": 1.51, "spin_orbit_coupling_included": true, "bare_ionisation_energy_eV": 6.18, "bare_electron_affinity_eV": 4.03}, "fit": "2 cells of Cu₃NbSe₄(100) on 4 of Ge(100), with [011] along [011], in 64.0 Å² and 136 atoms; the film is strained by +0.6% and +0.6% in the plane and −0.1% along its normal", "values": {"valence_offset_eV": -0.97, "conduction_offset_eV": 0.51, "work_of_separation_J_per_m2": 0.55, "shortest_distance_across_A": 2.42, "interface_dipole_eV": 0.68, "alignment": "straddling (type I), with the lower conduction edge in Ge and the higher valence edge in Ge"}, "standard_errors": {}, "definitions": {"valence_offset_eV": "The film's valence edge less the substrate's.", "conduction_offset_eV": "The film's conduction edge less the substrate's.", "work_of_separation_J_per_m2": "The energy to part the interface into two relaxed slabs, with the film still strained.", "shortest_distance_across_A": "The shortest distance between an atom of the substrate and one of the film.", "interface_dipole_eV": "How far joining raises the film's levels against the substrate's, from where a common vacuum level puts them."}, "search": ["the learned potential PET-MAD, with D3's dispersion, relaxed 32 placings, and has a work of separation of 0.80 J/m² for this one, against its own bare slabs", "Ge ends, before relaxing and in one cell of its face, in Ge, Ge at 1.4 Å, Ge at 2.8 Å", "Cu₃NbSe₄(100) is made neutral by a partly filled outer plane, and ends, before relaxing and in 2 cells of its face, in Cu, Se₄ at 1.4 Å, Cu₄Nb₂ at 2.8 Å", "the far face of Ge, away from the interface, is capped with hydrogen, which the count of atoms includes"], "other_endings": [], "bonding": "shortest distance across 2.42 Å (Cu–Ge, the film's atom first); contacts within 1.17 times their covalent radii and 0.7 Å of both atoms' shortest: Cu–Ge 4.7 per nm² at 2.42–2.46 Å", "structure": {"cell_A": [[8.002, 0.0, 0.0], [0.0, 8.002, 0.0], [0.0, 0.0, 60.48]], "symbols": "Ge Ge Ge Ge Ge Ge Ge Ge Ge Ge Ge Ge Ge Ge Ge Ge H H Ge Ge Ge Ge Ge Ge Ge Ge Ge Ge Ge Ge Ge Ge Ge Ge H H Ge Ge Ge Ge Ge Ge Ge Ge Ge Ge Ge Ge Ge Ge Ge Ge H H Ge Ge Ge Ge Ge Ge Ge Ge Ge Ge Ge Ge Ge Ge Ge Ge H H Cu Se Se Se Se Cu Cu Nb Cu Cu Nb Se Se Se Se Cu Cu Se Se Se Se Cu Cu Nb Cu Cu Nb Se Se Se Se Cu Cu Se Se Se Se Cu Cu Nb Cu Cu Nb Se Se Se Se Cu Cu Se Se Se Se Cu Cu Nb Cu Cu Nb Se Se Se Se Cu", "substrate_atoms": 72, "positions_from_the_learned_potential_A": [[0.01, 2.01, 8.58], [0.0, 0.01, 9.96], [2.0, 0.0, 11.37], [2.0, 2.0, 12.79], [-0.0, 2.0, 14.21], [-0.0, 4.0, 15.62], [2.0, 4.0, 17.04], [2.0, 2.0, 18.45], [0.0, 2.0, 19.86], [0.0, 0.0, 21.28], [2.0, -0.0, 22.69], [2.0, 2.0, 24.11], [8.0, 2.0, 25.59], [7.97, 8.0, 27.05], [2.06, 7.91, 28.3], [2.9, 1.94, 29.5], [1.19, 2.02, 7.64], [6.81, 2.01, 7.64], [0.01, 6.01, 8.58], [0.0, 4.01, 9.96], [2.0, 4.01, 11.37], [2.0, 6.01, 12.79], [-0.0, 6.0, 14.21], [-0.0, 8.0, 15.62], [2.0, 8.0, 17.04], [2.0, 6.0, 18.45], [0.0, 6.0, 19.86], [-0.0, 4.0, 21.28], [2.0, 4.0, 22.69], [2.0, 6.0, 24.11], [7.99, 5.99, 25.59], [8.0, 3.99, 27.08], [2.08, 3.97, 28.41], [2.69, 5.91, 29.8], [1.19, 6.02, 7.64], [6.81, 6.01, 7.64], [4.01, 2.01, 8.58], [4.0, 0.01, 9.96], [6.0, 0.0, 11.37], [6.0, 2.0, 12.79], [4.0, 2.0, 14.21], [4.0, 4.0, 15.62], [6.0, 4.0, 17.04], [6.0, 2.0, 18.45], [4.0, 2.0, 19.86], [4.0, -0.0, 21.28], [6.0, -0.0, 22.69], [6.0, 2.0, 24.11], [4.0, 2.0, 25.47], [4.05, 0.01, 26.87], [5.93, 0.13, 28.46], [5.41, 2.04, 30.04], [5.2, 2.02, 7.64], [2.81, 2.01, 7.64], [4.01, 6.01, 8.58], [4.0, 4.01, 9.96], [6.0, 4.01, 11.37], [6.0, 6.01, 12.79], [4.0, 6.0, 14.21], [4.0, 8.0, 15.62], [6.0, 8.0, 17.04], [6.0, 6.0, 18.45], [4.0, 6.0, 19.86], [4.0, 4.0, 21.28], [6.0, 4.0, 22.69], [6.0, 6.0, 24.11], [4.0, 6.01, 25.47], [3.99, 4.0, 26.85], [5.91, 3.88, 28.4], [5.14, 5.99, 29.31], [5.2, 6.02, 7.64], [2.81, 6.01, 7.64], [5.86, 4.1, 52.84], [5.87, 2.07, 51.71], [5.87, 6.13, 51.7], [1.87, 6.07, 51.73], [1.87, 2.13, 51.73], [3.83, 2.12, 50.31], [7.92, 2.13, 50.31], [5.87, 4.1, 50.26], [7.92, 6.07, 50.32], [3.83, 6.07, 50.31], [1.87, 0.1, 50.4], [7.87, 4.1, 48.88], [3.87, 4.1, 48.88], [3.86, 0.1, 48.95], [7.89, 0.1, 48.95], [5.87, 4.1, 47.53], [1.87, 0.1, 47.53], [5.87, 2.1, 46.13], [5.86, 6.1, 46.13], [1.87, 6.1, 46.13], [1.86, 2.1, 46.13], [3.87, 2.1, 44.73], [7.87, 2.1, 44.71], [5.87, 4.1, 44.72], [7.87, 6.1, 44.73], [3.87, 6.1, 44.71], [1.87, 0.1, 44.72], [7.87, 4.11, 43.31], [3.87, 4.1, 43.31], [3.87, 0.11, 43.31], [7.87, 0.1, 43.31], [5.87, 4.1, 41.91], [1.87, 0.1, 41.91], [5.87, 2.1, 40.51], [5.86, 6.1, 40.51], [1.87, 6.1, 40.51], [1.86, 2.1, 40.51], [3.87, 2.1, 39.11], [7.87, 2.1, 39.1], [5.87, 4.1, 39.1], [7.87, 6.1, 39.11], [3.87, 6.1, 39.1], [1.87, 0.1, 39.1], [7.87, 4.11, 37.69], [3.87, 4.1, 37.69], [3.87, 0.11, 37.69], [7.87, 0.1, 37.69], [5.88, 4.09, 36.28], [1.86, 0.12, 36.33], [5.94, 2.12, 34.87], [5.91, 6.08, 34.88], [1.8, 6.11, 34.97], [1.83, 2.11, 34.94], [3.87, 2.12, 33.64], [7.92, 2.15, 33.41], [5.87, 4.1, 33.41], [7.89, 6.08, 33.43], [3.83, 6.04, 33.67], [1.88, 0.1, 33.55], [7.85, 4.13, 32.01], [3.73, 4.09, 32.23], [3.98, 0.06, 32.3], [7.96, 0.12, 32.02], [2.05, 0.03, 30.77]], "relaxed_positions_A": [[0.01, 2.01, 8.58], [0.0, 0.01, 9.96], [2.0, 0.0, 11.37], [2.0, 2.0, 12.79], [0.0, 2.0, 14.21], [0.0, 4.0, 15.62], [2.0, 4.0, 17.04], [2.0, 2.0, 18.45], [0.0, 2.0, 19.86], [0.0, 0.0, 21.28], [2.0, 0.0, 22.69], [2.0, 2.0, 24.11], [8.0, 2.0, 25.57], [7.96, 8.0, 27.03], [2.05, 7.93, 28.31], [2.89, 1.98, 29.54], [1.19, 2.02, 7.64], [6.81, 2.01, 7.64], [0.01, 6.01, 8.58], [0.0, 4.01, 9.96], [2.0, 4.01, 11.37], [2.0, 6.01, 12.79], [0.0, 6.0, 14.21], [0.0, 8.0, 15.62], [2.0, 8.0, 17.04], [2.0, 6.0, 18.45], [0.0, 6.0, 19.86], [0.0, 4.0, 21.28], [2.0, 4.0, 22.69], [2.0, 6.0, 24.11], [8.0, 5.99, 25.58], [7.98, 3.99, 27.04], [2.03, 3.97, 28.41], [2.69, 5.92, 29.75], [1.19, 6.02, 7.64], [6.81, 6.01, 7.64], [4.01, 2.01, 8.58], [4.0, 0.01, 9.96], [6.0, 0.0, 11.37], [6.0, 2.0, 12.79], [4.0, 2.0, 14.21], [4.0, 4.0, 15.62], [6.0, 4.0, 17.04], [6.0, 2.0, 18.45], [4.0, 2.0, 19.86], [4.0, 0.0, 21.28], [6.0, 0.0, 22.69], [6.0, 2.0, 24.11], [4.01, 2.0, 25.48], [4.08, 0.01, 26.9], [5.98, 0.15, 28.5], [5.43, 2.05, 30.06], [5.2, 2.02, 7.64], [2.81, 2.01, 7.64], [4.01, 6.01, 8.58], [4.0, 4.01, 9.96], [6.0, 4.01, 11.37], [6.0, 6.01, 12.79], [4.0, 6.0, 14.21], [4.0, 8.0, 15.62], [6.0, 8.0, 17.04], [6.0, 6.0, 18.45], [4.0, 6.0, 19.86], [4.0, 4.0, 21.28], [6.0, 4.0, 22.69], [6.0, 6.0, 24.11], [3.99, 6.0, 25.49], [3.99, 4.0, 26.89], [5.94, 3.85, 28.41], [5.13, 5.98, 29.23], [5.2, 6.02, 7.64], [2.81, 6.01, 7.64], [5.86, 4.11, 52.85], [5.88, 2.07, 51.72], [5.87, 6.14, 51.71], [1.87, 6.08, 51.74], [1.87, 2.13, 51.74], [3.84, 2.13, 50.32], [7.92, 2.13, 50.32], [5.88, 4.1, 50.27], [7.92, 6.08, 50.33], [3.83, 6.08, 50.32], [1.87, 0.1, 50.41], [7.88, 4.1, 48.89], [3.87, 4.1, 48.89], [3.86, 0.1, 48.96], [7.89, 0.1, 48.96], [5.87, 4.11, 47.54], [1.87, 0.11, 47.54], [5.88, 2.1, 46.14], [5.86, 6.11, 46.14], [1.88, 6.11, 46.14], [1.86, 2.11, 46.14], [3.87, 2.11, 44.74], [7.88, 2.11, 44.72], [5.87, 4.11, 44.73], [7.87, 6.11, 44.74], [3.87, 6.11, 44.72], [1.87, 0.1, 44.73], [7.87, 4.12, 43.32], [3.88, 4.1, 43.32], [3.87, 0.11, 43.32], [7.88, 0.1, 43.32], [5.87, 4.11, 41.92], [1.87, 0.11, 41.92], [5.88, 2.1, 40.52], [5.86, 6.11, 40.52], [1.88, 6.11, 40.52], [1.86, 2.11, 40.52], [3.87, 2.11, 39.12], [7.88, 2.11, 39.1], [5.87, 4.11, 39.11], [7.87, 6.11, 39.12], [3.87, 6.11, 39.1], [1.87, 0.1, 39.11], [7.87, 4.12, 37.7], [3.88, 4.1, 37.7], [3.87, 0.11, 37.7], [7.88, 0.1, 37.7], [5.89, 4.1, 36.28], [1.86, 0.12, 36.33], [5.94, 2.12, 34.88], [5.92, 6.09, 34.9], [1.81, 6.11, 34.98], [1.84, 2.12, 34.96], [3.86, 2.13, 33.65], [7.93, 2.16, 33.43], [5.87, 4.11, 33.42], [7.9, 6.09, 33.46], [3.84, 6.05, 33.67], [1.88, 0.11, 33.57], [7.87, 4.14, 32.04], [3.74, 4.11, 32.23], [3.96, 0.08, 32.28], [7.97, 0.11, 32.03], [2.07, 0.03, 30.77]], "largest_force_eV_per_A": 0.021}, "notes_on_the_results": {"warnings": ["Cu₃NbSe₄'s bare levels, and so the dipole, are those of its partly filled plane, and may be far from a real surface's. So may the line-up, where the crystals hardly bond.", "Alone, the slab of Cu₃NbSe₄ has rearranged, moving an atom of Cu by 4.0 Å. Its bare levels are that slab's, and the work is measured against it.", "The joined cell is the search's own, and wasn't started again from the lower bare film, so it may not be the lowest. A lower one would have a higher work, and could have another line-up and dipole.", "The comparison with measurements had each search's own bare slabs and joined cell, so it doesn't test a work that is found this way."]}, "run_times": ["structure search with the learned potential PET-MAD and D3 (136 atoms): 345 s on 16 vCPUs (AMD EPYC).", "r²SCAN+rVV10 potentials and edges of a bulk crystal in our DFT code, 2 runs (2 to 8 atoms): 3 to 6 s each on 16 vCPUs (AMD EPYC).", "HSE06 band edges of a bulk crystal in our DFT code, 2 runs (2 to 8 atoms): 4 to 23 s each on 16 vCPUs (AMD EPYC).", "r²SCAN+rVV10 relaxation of a slab in our DFT code, 3 runs (64 to 136 atoms): 44 to 431 s each on 16 vCPUs (AMD EPYC).", "r²SCAN+rVV10 single point of a slab in our DFT code (136 atoms): 505 s on 60 vCPUs (Intel Xeon).", "r²SCAN+rVV10 single point of a slab in our DFT code, 2 runs (64 to 72 atoms): 97 to 107 s each on 16 vCPUs (Intel Xeon).", "r²SCAN+rVV10 relaxation of the film that starts from the table's slab in our DFT code (64 atoms): 187 s on 16 vCPUs (Intel Xeon).", "r²SCAN+rVV10 single point of the film that starts from the table's slab in our DFT code (64 atoms): 162 s on 16 vCPUs (Intel Xeon).", "HSE06 band edges of Ge, at listed points and over the zone, in our DFT code (2 atoms): 8 s on 16 vCPUs (AMD EPYC).", "HSE06 band edges of Cu₃NbSe₄, at listed points and over the zone, in our DFT code (8 atoms): 19 s on 16 vCPUs (AMD EPYC)."]}